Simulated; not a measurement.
{"formula": "Ca2Mn12As7", "space_group": "P-6", "property": "orbital make-up of the electronic states", "method": {"name": "r²SCAN, with Löwdin's projections of the states", "program": "our DFT code", "known_error": "In our tests on 61 crystals, our DFT code and VASP agreed within 0.05 eV on a centre and 1 point on a share nine times in ten, but another choice of orbitals often changes a share by 10 to 60% of itself, and typically moves a centre by 0.1 eV, or by 0.3 for an early metal's d and 0.7 for a metal's p."}, "notes": ["Our DFT code projects the states on free atoms' orbitals, made orthogonal by Löwdin's method, and our own script averages over energy, so counts and shares are approximate.", "A shell's centre is the mean energy of the middle 80% of its filled states, over all its element's atoms, and its marks are the means around their 10% and 90% points. Its count includes its share of the bonds, so a formally empty shell has one too.", "Energies are from the Fermi level, and states are counted down to −12 eV, or −17 for As 4s and As 4p. A shell may have gaps between its marks, so its centre is a mean and needn't be a level. Weight in a distant band can pull a mark far out, and the centre too.", "Densities of states are of both spins, and are converged to about 5%, except beside narrow peaks and in dips. Those at the Fermi level are averaged over about 0.1 eV, so beside a steep edge they take in its tail.", "The rest of the states lies in shells that aren't named, such as most elements' outer s, or in no orbital, as between the atoms. Most metals' empty p shells aren't projected on, so their neighbours' counts and shares take in part of that weight.", "The empty d shell of Ca is projected on for the shares, and not for the counts.", "The d shell of Ca is wide enough to take in part of the neighbours' states, so its weight at the Fermi level can be too high.", "The remaining notes are on the crystal's structure and ground state.", "r²SCAN can give a metal moments that are too large, or that the real one lacks, and can choose the wrong order.", "r²SCAN's large moments on Mn made several metals' volumes over 5% too large in our tests."], "caution": "The crystal's structure or ground state is in some doubt; see the notes after the results.", "values": {"filled_shells": {"Mn 3d": {"electrons_per_atom": 5.7, "centre_eV": -3.07, "lower_mark_eV": -4.9, "upper_mark_eV": -1.1}, "As 4s": {"electrons_per_atom": 1.7, "centre_eV": -12.23, "lower_mark_eV": -12.8, "upper_mark_eV": -8.8}, "As 4p": {"electrons_per_atom": 4.4, "centre_eV": -4.27, "lower_mark_eV": -6.3, "upper_mark_eV": -1.5}}, "states_at_the_fermi_level_per_eV_per_atom": 0.42, "mean_states_per_eV_per_atom_in_ranges_from_the_fermi_level": {"−1.5 to 0 eV": 0.48, "−0.3 to 0 eV": 0.43, "0 to 0.3 eV": 0.44, "0 to 1.5 eV": 0.64}, "shares_at_the_fermi_level_percent": {"Mn 3d": 71, "As 4p": 8, "Ca 3d": 6, "As 4s": 1, "the rest": 15}, "states_at_the_fermi_level_per_eV_per_atom_of_its_element": {"Ca 3d": 0.25, "Mn 3d": 0.52, "As 4s": 0.01, "As 4p": 0.1}}, "structure": {"cell": {"a": 10.167, "c": 3.927}, "sites": [["Ca", "1a", 0, 0, 0], ["Ca", "1d", "1/3", "2/3", 0.5], ["Mn", "3j", 0.0953, 0.3794, 0], ["Mn", "3j", 0.3867, 0.2171, 0], ["Mn", "3k", 0.051, 0.7612, 0.5], ["Mn", "3k", 0.5406, 0.1143, 0.5], ["As", "1e", "2/3", "1/3", 0], ["As", "3j", 0.0862, 0.6221, 0], ["As", "3k", 0.2476, 0.0425, 0.5]], "relaxed_in": "r²SCAN", "starting_structure": "a guess, made by putting other elements into another crystal's structure, and relaxing or resizing it with learned potentials"}, "ground_state": {"method": "r²SCAN", "program": "our DFT code", "energy_above_hull_meV_per_atom": 72, "magnetic_order": "antiferromagnetic"}, "notes_on_the_results": {"notes": ["Within 1.5 eV of the Fermi level the density of states, per eV and atom and averaged over about 0.1 eV, is highest (1.15) at the upper end of that range. Within 1.5 eV of the Fermi level it is lowest (0.29) at −0.85 eV.", "The remaining notes are on the crystal's structure and ground state.", "A non-collinear magnetic order, of which none was calculated, is likely to be lower.", "In its magnetic order, a distortion shifts atoms by up to 0.05 Å, which is averaged out in the structure that is given."]}, "run_times": {"this_property": ["Our DFT code, r²SCAN single point with density of states, 2 runs (42 atoms, 108 k-points, 476-point k-mesh for the density of states, spin-polarised): 58 to 75 min each on 16 vCPUs (Intel Xeon).", "Of these, the runs added for the analysis of the shells (methods run: r²SCAN) used 20 vCPU-hours.", "Of these, the runs added for the analysis of the Fermi level (methods run: r²SCAN) used 15 vCPU-hours.", "A calculation may also rest on runs that weren't added for it."]}}